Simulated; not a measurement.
{"material": "Cmcm Pd₃Te₂(010) on F-43m TiNiSn(110)", "family": "metals on semiconductors and insulators", "design": {"substrate": "TiNiSn", "film": "Pd3Te2", "fit": 1}, "method": "One abrupt interface between two stoichiometric slabs in vacuum, at 0 K, with the film strained to the substrate. Indices are on the axes of each space group's standard setting. Each crystal was relaxed beforehand in r²SCAN+rVV10 in VASP. The learned potential PET-MAD ranked its faces and endings, and with D3 chose the arrangement, and but for magnetic metals and some other magnets set the film's thinning and inner displacements and each slab's far face, which DFT holds as they are. r²SCAN+rVV10 in our DFT code (PAW, 480 eV, dipole correction) relaxed up to 6 Å on each side of the interface, and the same atoms of each slab alone, for up to three pairs of endings. The values are those of the pair with the highest work of separation less the cost of its two cuts, which is the potential's less what the bare slabs gain in DFT. Band edges are those of the unstrained bulk crystals in HSE06, plus any spin–orbit shift from r²SCAN in VASP, lined up by the atoms' potentials in each slab's middle, and followed to the interface along any field there.", "check_against_measurements": {"summary": "The barriers were compared with published measurements on 249 pairs, whatever face was measured and with a pair's two barriers related by its measured gap, and were 0.45 eV off for electrons and 0.53 for holes (root mean square), with the largest misses on wide gaps. Their differences between two substrates under one metal beat predicting none, though for electrons only narrowly without the gaps of over 5 eV, but those between two metals on one substrate didn't: they were 0.44 eV off against 0.38, though 70% of those measured at 0.2 eV or more had the right sign. The works were compared with those of 62 pairs, mostly from liquid drops on ceramics or glass and then raised by 28% (the median by which the solid metals' calculated surface energies exceed their liquids' measured surface tensions), and were 0.76 J/m² too high on average, most of all on nitrides, SiC and diamond, and their differences were worse than predicting none (1.04 against 0.54 J/m²). The dipole is unchecked. Where two metals' barriers were calculated to differ by 0.65 eV or more, the measured difference was typically a third of that, so a ranking of metals is the calculation's, and may not hold in real contacts. The 25 electron barriers that were calculated at 0.6 eV or less, with 1.5 eV or more for holes, were 0.5 eV too low on average. About a fifth of the library was added after this comparison: most of its magnets, ordered alloys and semimetals, every crystal of over 24 atoms, and those with Pr, Nd or a noble gas. Eleven electron barriers with those metals, seven of them Cr's, were then 0.77 eV off, or 0.43 without Cr on BN, which was 2.2 eV too low. Three more were stopped unfinished.", "properties": {"electron barrier": {"bar": "missed, with an error in a change of substrate of 0.63 eV, against a bar of 0.40 and 1.31 for predicting no change", "least_change_taken_as_resolved": "0.65 eV"}, "hole barrier": {"bar": "missed, with an error in a change of substrate of 0.80 eV, against a bar of 0.40 and 1.71 for predicting no change", "least_change_taken_as_resolved": "0.8 eV"}}, "failed": {"a barrier's change between two metals on one substrate": "an error of 0.44 eV, against a bar of 0.40 and 0.38 for predicting no change", "work of separation": "an error in a change of 1.04 J/m², against a bar of 0.45 and 0.54 for predicting no change"}}, "known_limit": "Against measurements of liquid metals on crystals with a gap, this method's works of separation did worse than predicting no change. They are those of ideal, clean faces, and can be many times the measured ones, above all on diamond, SiC and nitrides. Our DFT code often warns that a k-mesh, which is shifted off Γ, lacks the crystal's symmetry. For 107 bulk crystals with that warning, the HSE06 gaps were within 0.1 eV of VASP's. Its effect on the slabs is untested.", "warnings": ["Nothing tests how far the two crystals would react in time, or whether this interface could be grown. Other faces, endings or oxygen contents can give very different values."], "caution": "Some of these results are doubtful; see the notes after them.", "substrate": {"formula": "TiNiSn", "space_group": "F-43m", "lattice_lengths_A": [5.893, 5.893, 5.893], "face": "(110)", "cells_in_the_ending": 1, "outer_planes_before_relaxing": "TiNiSn, TiNiSn at 2.1 Å", "on_the_relaxed_bare_face": "each element's outermost atom lies at a depth of 0.0 Å for Sn, 0.3 Å for Ti and 0.3 Å for Ni", "hse06_gap_eV": 0.6, "r2scan_rvv10_gap_without_spin_orbit_coupling_eV": 0.54, "spin_orbit_coupling_included": true, "bare_ionisation_energy_eV": 4.87, "bare_electron_affinity_eV": 4.27}, "film": {"formula": "Pd3Te2", "space_group": "Cmcm", "lattice_lengths_A": [3.875, 12.691, 7.969], "face": "(010)", "cells_in_the_ending": 1, "outer_planes_before_relaxing": "Pd, Te₂ at 0.4 Å, Pd at 0.8 Å, Pd₂ at 2.5 Å", "on_the_relaxed_bare_face": "each element's outermost atom lies at a depth of 0.0 Å for Te and 0.1 Å for Pd", "note": "The lattice lengths are the unstrained crystal's, and the bare levels the strained film's.", "bare_work_function_eV": 4.91}, "fit": "3 cells of Pd₃Te₂(010) on 4 of TiNiSn(110), with [001] along [1-10], in 98.2 Å² and 192 atoms; the film is strained by +4.6% and +1.4% in the plane and −3.5% along its normal", "values": {"electron_barrier_eV": -0.0, "hole_barrier_eV": 0.6, "work_of_separation_J_per_m2": 2.4, "shortest_distance_across_A": 2.5, "interface_dipole_eV": 0.64}, "standard_errors": {"work_of_separation_J_per_m2": 0.08, "electron_barrier_eV": 0.04, "hole_barrier_eV": 0.04, "interface_dipole_eV": 0.09, "shortest_distance_across_A": 0.05}, "definitions": {"electron_barrier_eV": "The substrate's conduction edge less the Fermi level.", "hole_barrier_eV": "The Fermi level less the substrate's valence edge.", "work_of_separation_J_per_m2": "The energy to part the interface into two relaxed slabs, with the film still strained.", "shortest_distance_across_A": "The shortest distance between an atom of the substrate and one of the film.", "interface_dipole_eV": "How far joining raises the film's levels against the substrate's, from where a common vacuum level puts them.", "standard_errors": "Rough allowances for tied endings, a field in a slab, charge in r²SCAN's bands or a semimetal's gap on the k-mesh. They aren't statistical, and leave out the method's own error."}, "search": ["the learned potential PET-MAD, with D3's dispersion, relaxed 30 placings of 3 pairs of endings, and has a work of separation of 2.43 J/m² for this one", "TiNiSn ends, before relaxing and in one cell of its face, in TiNiSn, TiNiSn at 2.1 Å", "Pd₃Te₂ ends, before relaxing and in one cell of its face, in Pd, Te₂ at 0.4 Å, Pd at 0.8 Å, Pd₂ at 2.5 Å"], "other_endings": ["in the same DFT with Pd₃Te₂ ending in Te, Pd₂ at 1.2 Å, Pd at 2.9 Å (the cut goes through a plane of Te₂, and leaves it partly filled, with Te), which ranks 0.03 J/m² behind: electron barrier 0.08 eV, hole barrier 0.51 eV, dipole +0.63 eV and work of separation 2.45 J/m², with a bare work function of 4.99 eV for Pd₃Te₂ and Te–Ni nearest across (its joined cell's furthest atom, of Pd, moved 3.60 Å; less sure, for states deep in a bare slab's gap, a rearranged joined cell, the start of a reaction or of mixing and a slab that may have changed form)", "in the same DFT with Pd₃Te₂ ending in Pd₂, Te₂ at 1.1 Å, Pd₂ at 2.2 Å, which ranks 0.19 J/m² behind: electron barrier 0.05 eV, hole barrier 0.54 eV, dipole +0.46 eV and work of separation 2.24 J/m², with a bare work function of 4.79 eV for Pd₃Te₂ and Pd–Ti nearest across (its joined cell's furthest atom, of Pd, moved 1.37 Å; less sure, for states deep in a bare slab's gap, a rearranged joined cell and the start of a reaction or of mixing)", "another pair of endings ties with the first, in this ranking or in the potential's alone, so its values could have come first"], "bonding": "shortest distance across 2.50 Å (Pd–Ti, the film's atom first); contacts within 1.17 times their covalent radii and 0.7 Å of both atoms' shortest: Pd–Ti 5.1 per nm² at 2.50–3.47 Å, Te–Ni 4.1 per nm² at 2.54–2.66 Å, Pd–Sn 4.1 per nm² at 2.62–2.80 Å, Pd–Ni 4.1 per nm² at 2.73–2.92 Å, Te–Ti 7.1 per nm² at 2.80–3.31 Å, Te–Sn 4.1 per nm² at 2.97–3.01 Å", "structure": {"cell_A": [[8.334, 0.0, 0.0], [0.0, 11.786, 0.0], [0.0, 0.0, 48.0]], "symbols": "Ti Ni Sn Ti Ni Sn Ti Ni Sn Ti Ni Sn Ti Ni Sn Ti Ni Sn Ti Ni Sn Ti Ni Sn Ti Ni Sn Ti Ni Sn Ti Ni Sn Ti Ni Sn Ti Ni Sn Ti Ni Sn Ti Ni Sn Ti Ni Sn Ti Ni Sn Ti Ni Sn Ti Ni Sn Ti Ni Sn Ti Ni Sn Ti Ni Sn Ti Ni Sn Ti Ni Sn Ti Ni Sn Ti Ni Sn Ti Ni Sn Ti Ni Sn Ti Ni Sn Ti Ni Sn Ti Ni Sn Ti Ni Sn Ti Ni Sn Ti Ni Sn Ti Ni Sn Ti Ni Sn Ti Ni Sn Ti Ni Sn Ti Ni Sn Ti Ni Sn Ti Ni Sn Ti Ni Sn Ti Ni Sn Ti Ni Sn Pd Pd Te Te Pd Pd Pd Te Te Pd Pd Pd Te Te Pd Pd Pd Te Te Pd Pd Pd Te Te Pd Pd Pd Te Te Pd Pd Pd Te Te Pd Pd Pd Te Te Pd Pd Pd Te Te Pd Pd Pd Te Te Pd Pd Pd Te Te Pd Pd Pd Te Te Pd", "substrate_atoms": 132, "positions_from_the_learned_potential_A": [[0.0, 11.68, 7.72], [2.08, 4.35, 7.71], [0.0, 2.87, 7.44], [2.09, 2.94, 9.63], [0.0, 1.46, 9.66], [2.08, 0.01, 9.7], [0.0, 0.0, 11.76], [2.08, 4.42, 11.75], [8.33, 2.95, 11.74], [2.08, 2.95, 13.82], [0.0, 1.47, 13.82], [2.08, 0.0, 13.82], [0.0, 0.0, 15.9], [2.08, 4.42, 15.9], [0.0, 2.95, 15.9], [2.08, 2.95, 17.99], [0.0, 1.47, 17.99], [2.08, 0.0, 17.99], [0.0, 0.0, 20.07], [2.08, 4.42, 20.07], [0.0, 2.95, 20.07], [2.08, 2.95, 22.15], [0.0, 1.47, 22.15], [2.08, 0.0, 22.15], [8.33, 0.0, 24.21], [2.08, 4.43, 24.25], [8.32, 2.96, 24.22], [2.02, 2.97, 26.3], [8.31, 1.48, 26.3], [2.05, 0.04, 26.26], [8.29, 0.04, 28.46], [2.01, 4.47, 28.46], [8.23, 2.93, 28.38], [0.0, 5.79, 7.72], [2.08, 10.25, 7.71], [0.0, 8.76, 7.44], [2.09, 8.84, 9.63], [0.0, 7.36, 9.66], [2.08, 5.9, 9.7], [0.0, 5.9, 11.76], [2.08, 10.31, 11.75], [8.33, 8.84, 11.74], [2.08, 8.84, 13.82], [0.0, 7.37, 13.82], [2.08, 5.89, 13.82], [0.0, 5.89, 15.9], [2.08, 10.31, 15.9], [0.0, 8.84, 15.9], [2.08, 8.84, 17.99], [0.0, 7.37, 17.99], [2.08, 5.89, 17.99], [0.0, 5.89, 20.07], [2.08, 10.31, 20.07], [0.0, 8.84, 20.07], [2.08, 8.84, 22.15], [0.0, 7.37, 22.15], [2.08, 5.89, 22.15], [0.02, 5.9, 24.24], [2.08, 10.31, 24.22], [0.0, 8.84, 24.22], [2.07, 8.85, 26.26], [0.02, 7.37, 26.34], [2.11, 5.9, 26.35], [0.08, 5.9, 28.48], [2.09, 10.38, 28.27], [8.33, 8.97, 28.29], [4.17, 11.68, 7.72], [6.25, 4.35, 7.71], [4.17, 2.87, 7.44], [6.25, 2.94, 9.63], [4.17, 1.46, 9.66], [6.25, 0.01, 9.7], [4.17, 0.0, 11.76], [6.25, 4.42, 11.75], [4.17, 2.95, 11.74], [6.25, 2.95, 13.82], [4.17, 1.47, 13.82], [6.25, 0.0, 13.82], [4.17, 0.0, 15.9], [6.25, 4.42, 15.9], [4.17, 2.95, 15.9], [6.25, 2.95, 17.99], [4.17, 1.47, 17.99], [6.25, 0.0, 17.99], [4.17, 0.0, 20.07], [6.25, 4.42, 20.07], [4.17, 2.95, 20.07], [6.25, 2.95, 22.15], [4.17, 1.47, 22.15], [6.25, 0.0, 22.15], [4.17, 0.0, 24.21], [6.25, 4.43, 24.25], [4.16, 2.96, 24.23], [6.25, 2.96, 26.3], [4.16, 1.45, 26.27], [6.24, 0.02, 26.28], [4.1, 0.06, 28.38], [6.23, 4.5, 28.48], [4.09, 3.02, 28.21], [4.17, 5.79, 7.72], [6.25, 10.25, 7.71], [4.17, 8.76, 7.44], [6.25, 8.84, 9.63], [4.17, 7.36, 9.66], [6.25, 5.9, 9.7], [4.17, 5.9, 11.76], [6.25, 10.31, 11.75], [4.17, 8.84, 11.74], [6.25, 8.84, 13.82], [4.17, 7.37, 13.82], [6.25, 5.89, 13.82], [4.17, 5.89, 15.9], [6.25, 10.31, 15.9], [4.17, 8.84, 15.9], [6.25, 8.84, 17.99], [4.17, 7.37, 17.99], [6.25, 5.89, 17.99], [4.17, 5.89, 20.07], [6.25, 10.31, 20.07], [4.17, 8.84, 20.07], [6.25, 8.84, 22.15], [4.17, 7.37, 22.15], [6.25, 5.89, 22.15], [4.18, 5.9, 24.24], [6.25, 10.31, 24.22], [4.17, 8.84, 24.22], [6.28, 8.85, 26.26], [4.2, 7.35, 26.3], [6.3, 5.89, 26.33], [4.3, 5.96, 28.4], [6.28, 10.43, 28.37], [4.2, 9.02, 28.16], [6.04, 5.94, 40.56], [0.74, 5.94, 40.56], [3.39, 5.94, 40.21], [7.55, 7.9, 39.87], [4.83, 3.97, 38.86], [1.92, 3.97, 38.85], [7.56, 3.98, 37.23], [1.34, 5.93, 36.87], [5.45, 5.95, 36.88], [3.39, 7.9, 36.47], [6.01, 7.92, 34.83], [0.72, 7.95, 34.84], [3.38, 7.98, 33.86], [7.5, 5.91, 33.72], [4.89, 5.94, 32.84], [1.83, 5.95, 33.05], [7.26, 5.61, 30.9], [1.17, 4.0, 30.91], [5.15, 4.0, 30.82], [3.1, 5.87, 30.57], [6.04, 9.87, 40.56], [0.74, 9.87, 40.56], [3.39, 9.86, 40.21], [7.55, 0.05, 39.87], [4.83, 7.9, 38.86], [1.92, 7.9, 38.85], [7.56, 7.91, 37.23], [1.34, 9.86, 36.87], [5.45, 9.88, 36.88], [3.39, 0.04, 36.47], [6.1, 0.02, 34.8], [0.77, 0.04, 34.82], [3.46, 0.02, 33.87], [7.54, 9.84, 33.56], [4.91, 9.9, 32.64], [1.84, 9.95, 32.84], [7.35, 9.54, 30.85], [0.87, 7.53, 30.71], [5.27, 7.62, 30.64], [3.12, 9.22, 30.52], [6.04, 2.01, 40.56], [0.74, 2.01, 40.56], [3.39, 2.01, 40.21], [7.55, 3.98, 39.87], [4.83, 0.04, 38.86], [1.92, 0.04, 38.85], [7.56, 0.05, 37.23], [1.34, 2.0, 36.87], [5.45, 2.02, 36.88], [3.39, 3.97, 36.47], [6.03, 3.97, 34.87], [0.72, 3.9, 34.85], [3.37, 3.97, 33.92], [7.62, 1.94, 33.54], [4.96, 2.04, 33.0], [2.0, 1.99, 32.73], [8.06, 1.69, 30.78], [1.89, 11.64, 30.49], [6.01, 0.01, 30.51], [3.77, 1.71, 30.5]], "relaxed_positions_A": [[0.0, 11.68, 7.72], [2.08, 4.35, 7.71], [0.0, 2.87, 7.44], [2.09, 2.94, 9.63], [0.0, 1.46, 9.66], [2.08, 0.01, 9.7], [0.0, 0.0, 11.76], [2.08, 4.42, 11.75], [8.33, 2.95, 11.74], [2.08, 2.95, 13.82], [0.0, 1.47, 13.82], [2.08, 0.0, 13.82], [0.0, 0.0, 15.9], [2.08, 4.42, 15.9], [0.0, 2.95, 15.9], [2.08, 2.95, 17.99], [0.0, 1.47, 17.99], [2.08, 0.0, 17.99], [0.0, 0.0, 20.07], [2.08, 4.42, 20.07], [0.0, 2.95, 20.07], [2.08, 2.95, 22.15], [0.0, 1.47, 22.15], [2.08, 0.0, 22.15], [8.33, 0.0, 24.23], [2.08, 4.44, 24.25], [8.33, 2.95, 24.23], [2.03, 2.97, 26.32], [8.33, 1.48, 26.31], [2.07, 0.04, 26.27], [8.3, 0.02, 28.48], [2.02, 4.46, 28.46], [8.23, 2.91, 28.4], [0.0, 5.79, 7.72], [2.08, 10.25, 7.71], [0.0, 8.76, 7.44], [2.09, 8.84, 9.63], [0.0, 7.36, 9.66], [2.08, 5.9, 9.7], [0.0, 5.9, 11.76], [2.08, 10.31, 11.75], [8.33, 8.84, 11.74], [2.08, 8.84, 13.82], [0.0, 7.37, 13.82], [2.08, 5.89, 13.82], [0.0, 5.89, 15.9], [2.08, 10.31, 15.9], [0.0, 8.84, 15.9], [2.08, 8.84, 17.99], [0.0, 7.37, 17.99], [2.08, 5.89, 17.99], [0.0, 5.89, 20.07], [2.08, 10.31, 20.07], [0.0, 8.84, 20.07], [2.08, 8.84, 22.15], [0.0, 7.37, 22.15], [2.08, 5.89, 22.15], [0.01, 5.9, 24.25], [2.08, 10.31, 24.22], [0.0, 8.84, 24.23], [2.08, 8.85, 26.28], [0.01, 7.37, 26.35], [2.1, 5.9, 26.36], [0.06, 5.88, 28.47], [2.09, 10.37, 28.28], [8.35, 8.95, 28.32], [4.17, 11.68, 7.72], [6.25, 4.35, 7.71], [4.17, 2.87, 7.44], [6.25, 2.94, 9.63], [4.17, 1.46, 9.66], [6.25, 0.01, 9.7], [4.17, 0.0, 11.76], [6.25, 4.42, 11.75], [4.17, 2.95, 11.74], [6.25, 2.95, 13.82], [4.17, 1.47, 13.82], [6.25, 0.0, 13.82], [4.17, 0.0, 15.9], [6.25, 4.42, 15.9], [4.17, 2.95, 15.9], [6.25, 2.95, 17.99], [4.17, 1.47, 17.99], [6.25, 0.0, 17.99], [4.17, 0.0, 20.07], [6.25, 4.42, 20.07], [4.17, 2.95, 20.07], [6.25, 2.95, 22.15], [4.17, 1.47, 22.15], [6.25, 0.0, 22.15], [4.17, -0.0, 24.22], [6.25, 4.43, 24.25], [4.16, 2.96, 24.23], [6.24, 2.97, 26.32], [4.17, 1.45, 26.28], [6.26, 0.02, 26.3], [4.11, 0.02, 28.4], [6.23, 4.49, 28.47], [4.08, 2.96, 28.26], [4.17, 5.79, 7.72], [6.25, 10.25, 7.71], [4.17, 8.76, 7.44], [6.25, 8.84, 9.63], [4.17, 7.36, 9.66], [6.25, 5.9, 9.7], [4.17, 5.9, 11.76], [6.25, 10.31, 11.75], [4.17, 8.84, 11.74], [6.25, 8.84, 13.82], [4.17, 7.37, 13.82], [6.25, 5.89, 13.82], [4.17, 5.89, 15.9], [6.25, 10.31, 15.9], [4.17, 8.84, 15.9], [6.25, 8.84, 17.99], [4.17, 7.37, 17.99], [6.25, 5.89, 17.99], [4.17, 5.89, 20.07], [6.25, 10.31, 20.07], [4.17, 8.84, 20.07], [6.25, 8.84, 22.15], [4.17, 7.37, 22.15], [6.25, 5.89, 22.15], [4.17, 5.89, 24.24], [6.26, 10.31, 24.23], [4.17, 8.84, 24.22], [6.28, 8.84, 26.29], [4.19, 7.35, 26.3], [6.29, 5.9, 26.34], [4.26, 5.92, 28.39], [6.28, 10.41, 28.37], [4.2, 8.96, 28.2], [6.01, 5.97, 40.57], [0.71, 5.97, 40.57], [3.36, 5.96, 40.21], [7.53, 7.93, 39.87], [4.81, 4.0, 38.87], [1.9, 4.0, 38.86], [7.53, 4.01, 37.24], [1.32, 5.96, 36.88], [5.42, 5.97, 36.88], [3.37, 7.93, 36.47], [5.99, 7.91, 34.8], [0.69, 7.93, 34.83], [3.37, 7.99, 33.86], [7.46, 5.91, 33.71], [4.84, 5.91, 32.84], [1.79, 5.96, 33.07], [7.27, 5.59, 30.89], [1.15, 3.95, 30.92], [5.18, 3.96, 30.84], [3.11, 5.76, 30.6], [6.01, 9.9, 40.57], [0.71, 9.89, 40.57], [3.36, 9.89, 40.21], [7.53, 0.07, 39.87], [4.81, 7.93, 38.87], [1.9, 7.93, 38.86], [7.53, 7.94, 37.24], [1.32, 9.89, 36.88], [5.42, 9.9, 36.88], [3.37, 0.07, 36.47], [6.11, -0.01, 34.78], [0.76, 0.09, 34.81], [3.46, 0.04, 33.88], [7.54, 9.82, 33.59], [4.93, 9.89, 32.7], [1.82, 9.94, 32.91], [7.41, 9.49, 30.9], [0.92, 7.48, 30.74], [5.24, 7.54, 30.62], [3.18, 9.28, 30.6], [6.01, 2.04, 40.57], [0.71, 2.04, 40.57], [3.36, 2.03, 40.21], [7.53, 4.0, 39.87], [4.81, 0.07, 38.87], [1.9, 0.07, 38.86], [7.53, 0.08, 37.24], [1.32, 2.03, 36.88], [5.42, 2.05, 36.88], [3.37, 4.0, 36.47], [5.96, 4.03, 34.89], [0.63, 3.9, 34.8], [3.3, 3.98, 33.94], [7.6, 1.92, 33.51], [4.94, 2.08, 33.09], [2.01, 1.97, 32.68], [8.1, 1.63, 30.78], [1.91, 11.63, 30.5], [6.06, -0.06, 30.53], [3.88, 1.62, 30.54]], "largest_force_eV_per_A": 0.025}, "notes_on_the_results": {"warnings": ["Alone, the slab of TiNiSn has states deep in its gap, as a face that isn't fully reconstructed does. Its bare levels, the dipole and the work may therefore be far from a real surface's, and so may the line-up where the crystals hardly bond.", "A negative barrier's size isn't reliable, since the edges were corrected after the charge had settled, and the k-mesh misses the band's extremum. It means that there is little or no barrier, and that the other is about the gap.", "Alone, the slab of Pd₃Te₂ has rearranged, moving an atom of Pd by 2.1 Å. Its bare levels are that slab's, and the work is measured against it."]}, "run_times": ["structure search with the learned potential PET-MAD and D3 (192 atoms): 419 s on 16 vCPUs (Intel Xeon).", "r²SCAN+rVV10 potentials and edges of a bulk crystal in our DFT code (3 atoms): 7 s on 16 vCPUs (AMD EPYC).", "HSE06 band edges of a bulk crystal in our DFT code (3 atoms): 9 s on 16 vCPUs (Intel Xeon).", "r²SCAN+rVV10 relaxation of a slab in our DFT code, 7 runs (60 to 192 atoms): 58 to 1,020 s each on 16 vCPUs (AMD EPYC, Intel Xeon).", "r²SCAN+rVV10 single point of a slab in our DFT code, 3 runs (192 atoms): 438 to 689 s each on 60 vCPUs (AMD EPYC).", "r²SCAN+rVV10 single point of a slab in our DFT code, 4 runs (60 to 132 atoms): 119 to 361 s each on 16 vCPUs (AMD EPYC, Intel Xeon)."]}